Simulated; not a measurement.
{"title": "Diffusion of Os through hexagonal NbN, as an interstitial", "series": ["Guests in hexagonal NbN, between the sites", "Os in conducting nitrides, between the sites"], "method": "Plane-wave PAW DFT in our DFT code, in a neutral periodic cell of the ideal crystal, of fixed size, at 0 K, with no zero-point energy or spin–orbit coupling. The learned potential PET-OMat-S 1.0 proposed starting structures, and gives none of the values. r²SCAN relaxed them with quicker settings: a 2×2×2 k-mesh, a smearing of 0.2 eV, coarser grids, larger cores for a host's late metals, and plane waves that fade out around 390 eV. r²SCAN's energies are single points at those structures, on a 6×6×6 mesh (interpolated from a coarser one) with that cutoff at 570 eV and a search for lower electronic and magnetic states, and are extrapolated from a smearing of 0.1 eV to none. PBEsol, RPBE and optB86b-vdW gave single points on the coarse mesh, with spin only where r²SCAN has moments and with those structures stretched to each one's own lattice, and take r²SCAN's correction for the mesh.", "search": "The potential found 12 forms and tried 84 paths between them. r²SCAN then made 22 relaxations, screened the saddles that could matter by single points, and made 17 climbing-image elastic bands, from bent starts. No saddle's vibrations were calculated. The search lets the guest push out a host atom that stays near, but adds no other defect to the ideal crystal. This is diffusion through the perfect lattice, while in a real film grain boundaries are often much faster.", "definitions": "The migration barrier is the highest saddle of the lowest path found on which the guest can travel without end, over the defect's lowest form. The highest saddle over the guest's own element is the solution energy plus the barrier. The guest comes from hexagonal close-packed Os. A relaxation volume is by how much the defect would swell the crystal at a fixed shape (which the bulk modulus also assumes), and directions are on the conventional cell's three axes.", "known_errors": "Interstitials' barriers in compounds haven't been checked against measurements. In tests, a final mesh 1.6 times as dense moved 9 barriers by 0.01 eV on average (0.4% of their size, and 0.03 eV at most), and 21 vacancies' formation energies by 0.03 eV on average (1.4% of their size, and 0.13 eV at most). Cells of twice the size moved 14 barriers by 0.09 eV on average (3.0% of their size, and 0.39 eV at most), and 12 vacancies' formation energies by 0.07 eV on average (2.3% of their size, and 0.29 eV at most). VASP in our DFT code's place moved 7 barriers by 0.01 eV on average (0.3% of their size, and 0.02 eV at most), and 4 vacancies' formation energies by 0.01 eV on average (0.3% of their size, and 0.02 eV at most). The search can miss a lower path or form. Of 53 routes that a test searched again, twice as hard and with other potentials, 4 ended with a saddle or a resting form over 0.1 eV lower, and 2 with one that much higher, by up to 23% of the barrier. ", "host": {"name": "hexagonal NbN", "structure": "WC type", "space_group": "P-6m2 (187)", "r²SCAN lattice constants, Å": [2.953, 2.953, 2.876], "r²SCAN bulk modulus, GPa": 332, "supercell": "128 sites, at least 11.5 Å from their images", "formation energy, eV per atom": {"r²SCAN": -1.33, "PBEsol": -1.33, "RPBE": -0.95, "optB86b-vdW": -1.34}, "r²SCAN mean Bader charges, e": {"Nb": 1.59, "N": -1.59}, "r²SCAN chemical potentials, in eV from the pure elements'": {"Nb-rich": {"Nb": 0.0, "N": -2.66}, "N-rich": {"Nb": -2.66, "N": 0.0}}}, "values": {"migration barrier, eV": {"r²SCAN": 1.33, "PBEsol": 1.32, "RPBE": 1.23, "optB86b-vdW": 1.28}, "solution energy, eV": {"r²SCAN": 11.92, "PBEsol": 11.96, "RPBE": 11.26, "optB86b-vdW": 11.75}, "highest saddle over the guest's own element, eV": {"r²SCAN": 13.25, "PBEsol": 13.27, "RPBE": 12.5, "optB86b-vdW": 13.03}, "directions": "That barrier is for travel within the (0 0 1) plane or any equivalent.", "migration barrier in all three dimensions, eV": {"r²SCAN": 2.59, "PBEsol": 2.51, "RPBE": 2.37, "optB86b-vdW": 2.48}, "agreement": "r²SCAN, PBEsol, RPBE and optB86b-vdW put the migration barrier from 1.23 to 1.33 eV, a spread of 8% of r²SCAN's value."}, "rates": {"about": "Each is log₁₀ of a rate in s⁻¹, as ν exp(−E/kT) with that functional's energy. ν is 3.6 THz, the frequency in a sine-shaped well of the limiting hop's r²SCAN height, length and mass. That leaves out the entropy and the number of equivalent hops, which can add two or more decades, and an error of 0.1 eV is 0.75 decades at 400 °C.", "one interstitial's passages over the highest saddle": {"100 °C": {"r²SCAN": -5.5, "PBEsol": -5.2, "RPBE": -4.1, "optB86b-vdW": -4.7}, "400 °C": {"r²SCAN": 2.6, "PBEsol": 2.7, "RPBE": 3.3, "optB86b-vdW": 3.0}, "800 °C": {"r²SCAN": 6.3, "PBEsol": 6.4, "RPBE": 6.8, "optB86b-vdW": 6.6}}}, "the lowest form, in r²SCAN": {"form": "The guest lies off the sites, 1.43 Å from the nearest.", "guest's nearest atoms' distances, Å": {"N": [1.9, 2.04, 2.15], "Nb": [2.32, 2.32, 2.46, 2.46]}, "guest's Bader charge, e": -0.4, "guest's Bader volume, Å³": 14.2, "guest's moment, μB": 0.0, "relaxation volume, Å³": 25.3, "atoms around the guest (x y z from it, Å)": "N 1.89 0.23 0.00; N -1.96 0.55 0.00; N -0.23 -2.14 0.00; Nb -0.34 1.65 1.59; Nb -0.34 1.65 -1.59; Nb 1.50 -1.23 -1.51; Nb 1.50 -1.23 1.51; Nb -1.74 -1.19 1.46; Nb -1.74 -1.19 -1.46; N -0.23 3.20 0.00; N 1.34 0.58 -2.91; N 1.34 0.58 2.91; N -1.70 0.58 2.92; N -1.70 0.58 -2.92; Nb 2.82 1.40 1.45; Nb 2.82 1.40 -1.45"}, "the highest saddle, in r²SCAN": {"on a hop in which": "the guest moves 1.58 Å and an atom of N moves 1.32 Å", "guest's nearest atoms' distances, Å": {"N": [2.02, 2.14, 2.21], "Nb": [2.34, 2.36, 2.38, 2.39]}, "guest's Bader charge, e": -0.54, "guest's Bader volume, Å³": 15.4, "guest's moment, μB": 0.0, "relaxation volume, Å³": 25.1, "atoms around the guest (x y z from it, Å)": "N -1.95 -0.08 -0.54; N 2.07 0.52 0.07; N 0.61 -2.12 0.05; Nb 0.65 1.63 -1.55; Nb 0.59 1.60 1.64; Nb -0.96 -1.52 -1.56; Nb -1.06 -1.37 1.65; Nb 2.06 -1.18 -1.39; Nb 2.04 -1.18 1.51; Nb -2.41 1.35 1.47; N -0.91 0.65 -2.94; Nb -2.41 1.54 -1.43; N -0.97 0.56 3.00; N 0.57 3.18 0.05; N -2.46 -2.24 0.18"}, "path": {"about": "Energies here are r²SCAN's with the quicker settings, over form A, which is the lowest with the final ones. These hops can be repeated without end, and each round advances the guest by 2.56 Å along [1 2 0] on average.", "forms": {"A": {"energy, eV": 0.0, "form": "The guest lies off the sites, 1.43 Å from the nearest."}, "B": {"energy, eV": 0.88, "form": "The guest is on a site of N, 0.44 Å from its centre. An atom of N (2.0 Å from the guest) lies off the sites, 1.89 Å from an atom of Nb."}}, "hops": [{"from": "A", "to": "B", "in which": "the guest moves 1.58 Å and an atom of N moves 1.32 Å", "top, eV": 1.31}, {"from": "B", "to": "A", "in which": "the guest moves 1.58 Å and an atom of N moves 1.32 Å", "top, eV": 1.31}, {"from": "A", "to": "A", "in which": "an atom of N moves 0.75 Å", "top, eV": 0.18}]}, "run_times": ["r²SCAN relaxation of the perfect supercell, in our DFT code (128 atoms): 78 s on 16 vCPUs (AMD EPYC).", "r²SCAN single points at the full cutoff, on the fine mesh with a search for lower electronic states, and on the coarse mesh, in our DFT code, 4 runs (128 to 129 atoms): 35 to 51 s each on one H100.", "single points in PBEsol, RPBE, optB86b-vdW, in our DFT code, 2 runs (128 to 129 atoms): 16 to 20 s each on one H100.", "relaxations of a reference crystal or molecule in each functional, in our DFT code, 8 runs (1 to 2 atoms): 7 to 24 s each on 8 vCPUs (AMD EPYC).", "a search for forms and paths with the learned potential PET-OMat-S 1.0, which only proposes structures (129 atoms): 2,721 s on 8 vCPUs (AMD EPYC).", "a stretch of the search for the lowest path, which is many r²SCAN relaxations and elastic bands, in our DFT code (129 atoms): 632 s on one H100."]}